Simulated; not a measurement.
{"material": "Pm-3m ScF₃(110) on Aem2 Bi₂TeO₅(100)", "family": "junctions of semiconductors and insulators", "design": {"substrate": "Bi2TeO5", "film": "ScF3", "fit": 1}, "method": "One abrupt interface between two stoichiometric slabs in vacuum, at 0 K, with the film strained to the substrate. Indices are on the axes of each space group's standard setting. Each crystal was relaxed beforehand in r²SCAN+rVV10 in VASP. The learned potential PET-MAD ranked its faces and endings, and with D3 chose the arrangement, and but for magnetic metals and some other magnets set the film's thinning and inner displacements and each slab's far face, which DFT holds as they are. r²SCAN+rVV10 in our DFT code (PAW, 480 eV, dipole correction) relaxed up to 6 Å on each side of the interface, and the same atoms of each slab alone, for up to three pairs of endings. The values are those of the pair with the highest work of separation less the cost of its two cuts, which is the potential's less what the bare slabs gain in DFT. Band edges are those of the unstrained bulk crystals in HSE06, plus any spin–orbit shift from r²SCAN in VASP, lined up by the atoms' potentials in each slab's middle, and followed to the interface along any field there.", "check_against_measurements": {"summary": "The valence offsets were compared with published measurements on 103 pairs, whatever face was measured, and the conduction offsets on 40, many of them derived from measured gaps. They were 0.91 and 0.93 eV off (root mean square). Half of the valence offsets were within 0.38 eV, but 19 missed by over 1 eV, and the worst by 3.9 eV. Sorted afterwards, those with a face that is said to be made neutral by a partly filled plane, or with a warning of a field, did no better than predicting no change, and those with a gap of over 6 eV were about 1.2 eV off. The work and the dipole are unchecked. About a fifth of the library was added after this comparison: most of its magnets, ordered alloys and semimetals, every crystal of over 24 atoms, and those with Pr, Nd or a noble gas.", "properties": {"valence offset": {"bar": "missed, with a mean error in a change of 0.92 eV, against a bar of 0.35 and 1.76 for predicting no change", "least_change_taken_as_resolved": "0.95 eV"}, "conduction offset": {"bar": "missed, with a mean error in a change of 0.70 eV, against a bar of 0.35 and 1.42 for predicting no change", "least_change_taken_as_resolved": "0.95 eV"}}}, "known_limit": "Our DFT code often warns that a k-mesh, which is shifted off Γ, lacks the crystal's symmetry. For 107 bulk crystals with that warning, the HSE06 gaps were within 0.1 eV of VASP's. Its effect on the slabs is untested.", "warnings": ["Only those faces of Bi₂TeO₅ that have small cells were tried, so it may have one of lower energy.", "Nothing tests how far the two crystals would react in time, or whether this interface could be grown. Other faces, endings or oxygen contents can give very different values."], "caution": "Some of these results are doubtful; see the notes after them.", "substrate": {"formula": "Bi2TeO5", "space_group": "Aem2", "lattice_lengths_A": [11.521, 16.439, 5.494], "face": "(100)", "cells_in_the_ending": 1, "outer_planes_before_relaxing": "O₂, BiTe₂ at 0.7 Å, O₂ at 1.6 Å, O₂ at 2.3 Å", "on_the_relaxed_bare_face": "each element's outermost atom lies at a depth of 0.0 Å for O, 0.6 Å for Bi and 0.7 Å for Te", "hse06_gap_eV": 3.09, "r2scan_rvv10_gap_without_spin_orbit_coupling_eV": 2.47, "spin_orbit_coupling_included": true, "bare_ionisation_energy_eV": 6.16, "bare_electron_affinity_eV": 3.07}, "film": {"formula": "ScF3", "space_group": "Pm-3m", "lattice_lengths_A": [4.032, 4.032, 4.032], "face": "(110)", "cells_in_the_ending": 1, "outer_planes_before_relaxing": "F, ScF at 1.4 Å, F₂ at 2.9 Å (the cut goes through a plane of F₂, and leaves it partly filled, with F)", "on_the_relaxed_bare_face": "each element's outermost atom lies at a depth of 0.0 Å for F and 1.7 Å for Sc", "note": "The lattice lengths are the unstrained crystal's, and the bare levels the strained film's.", "hse06_gap_eV": 8.79, "r2scan_rvv10_gap_without_spin_orbit_coupling_eV": 6.98, "spin_orbit_coupling_included": false, "bare_ionisation_energy_eV": 12.53, "bare_electron_affinity_eV": 3.74}, "fit": "4 cells of ScF₃(110) on 2 of Bi₂TeO₅(100), with [1-10] along [001], in 90.3 Å² and 240 atoms; the film is strained by +1.9% and −3.6% in the plane and +2.2% along its normal", "values": {"valence_offset_eV": -3.48, "conduction_offset_eV": 2.23, "work_of_separation_J_per_m2": 1.0, "shortest_distance_across_A": 2.15, "interface_dipole_eV": 2.9, "alignment": "straddling (type I), with the lower conduction edge in Bi₂TeO₅ and the higher valence edge in Bi₂TeO₅"}, "standard_errors": {}, "definitions": {"valence_offset_eV": "The film's valence edge less the substrate's.", "conduction_offset_eV": "The film's conduction edge less the substrate's.", "work_of_separation_J_per_m2": "The energy to part the interface into two relaxed slabs, with the film still strained.", "shortest_distance_across_A": "The shortest distance between an atom of the substrate and one of the film.", "interface_dipole_eV": "How far joining raises the film's levels against the substrate's, from where a common vacuum level puts them."}, "search": ["the learned potential PET-MAD, with D3's dispersion, relaxed 32 placings, and has a work of separation of 1.00 J/m² for this one", "Bi₂TeO₅ ends, before relaxing and in one cell of its face, in O₂, BiTe₂ at 0.7 Å, O₂ at 1.6 Å, O₂ at 2.3 Å", "ScF₃ ends, before relaxing and in one cell of its face, in F, ScF at 1.4 Å, F₂ at 2.9 Å (the cut goes through a plane of F₂, and leaves it partly filled, with F)"], "other_endings": [], "bonding": "shortest distance across 2.15 Å (Sc–O, the film's atom first); contacts within 1.17 times their covalent radii and 0.7 Å of both atoms' shortest: Sc–O 4.4 per nm² at 2.15–2.16 Å", "structure": {"cell_A": [[5.494, 0.0, 0.0], [0.0, 16.439, 0.0], [0.0, 0.0, 56.0]], "symbols": "O O Bi Te Te O O O O O Bi Bi Bi O O O O O O Bi Bi Bi O O O O O Te Te Bi O O O O Bi Te Te O O O O O Bi Bi Bi O O O O O O Bi Bi Bi O O O O O Te Te Bi O O O O Bi Te Te O O O O O Bi Bi Bi O O O O O O Bi Bi Bi O O O O O Te Te Bi O O O O Bi Te Te O O O O O Bi Bi Bi O O O O O O Bi Bi Bi O O O O O Te Te Bi O O F Sc F F F Sc F F F Sc F F F Sc F F F Sc F F F Sc F F F Sc F F F Sc F F F Sc F F F Sc F F F Sc F F F Sc F F F Sc F F F Sc F F F Sc F F F Sc F F F Sc F F F Sc F F F Sc F F F Sc F F F Sc F F F Sc F F F Sc F F F Sc F F F Sc F F F Sc F F F Sc F F F Sc F F", "substrate_atoms": 128, "positions_from_the_learned_potential_A": [[1.61, 5.81, 6.67], [1.6, 2.39, 6.67], [0.24, 4.11, 7.25], [2.98, 6.9, 7.36], [2.97, 1.32, 7.37], [4.08, 5.64, 8.21], [4.06, 2.6, 8.21], [2.12, 7.55, 8.89], [2.12, 0.67, 8.9], [0.9, 4.1, 9.19], [2.83, 4.11, 10.23], [0.23, 6.83, 10.36], [0.23, 1.39, 10.35], [1.77, 5.58, 11.41], [1.77, 2.64, 11.41], [4.1, 0.0, 11.62], [1.35, 0.0, 11.62], [4.52, 2.64, 11.83], [4.52, 5.58, 11.83], [2.98, 1.4, 12.88], [2.98, 6.82, 12.88], [0.08, 4.11, 13.0], [3.63, 4.11, 14.03], [4.87, 0.73, 14.35], [4.87, 7.49, 14.35], [1.32, 2.61, 15.03], [1.32, 5.61, 15.03], [0.28, 1.31, 15.87], [0.28, 6.91, 15.87], [2.9, 4.11, 15.95], [4.43, 2.39, 16.62], [4.43, 5.83, 16.62], [1.68, 5.83, 18.13], [1.68, 2.39, 18.13], [0.16, 4.11, 18.8], [3.03, 6.91, 18.88], [3.03, 1.31, 18.88], [4.07, 5.61, 19.73], [4.07, 2.61, 19.73], [2.13, 7.49, 20.41], [2.13, 0.73, 20.41], [0.89, 4.11, 20.73], [2.83, 4.11, 21.75], [0.23, 6.82, 21.87], [0.23, 1.4, 21.87], [1.77, 5.58, 22.93], [1.77, 2.64, 22.93], [4.1, 0.0, 23.14], [1.35, 0.0, 23.14], [4.5, 2.68, 23.31], [4.5, 5.54, 23.31], [3.02, 1.42, 24.4], [3.02, 6.8, 24.4], [0.11, 4.11, 24.53], [3.8, 4.09, 25.68], [4.99, 0.97, 25.75], [5.0, 7.21, 25.74], [1.55, 2.69, 26.52], [1.58, 5.53, 26.52], [0.55, 1.26, 27.27], [0.55, 6.95, 27.27], [3.02, 4.1, 27.59], [4.87, 2.25, 28.4], [4.88, 5.94, 28.39], [4.36, 14.03, 6.67], [4.35, 10.61, 6.67], [2.99, 12.33, 7.25], [0.23, 15.12, 7.36], [0.23, 9.54, 7.37], [1.33, 13.85, 8.21], [1.32, 10.82, 8.21], [4.87, 15.77, 8.89], [4.87, 8.89, 8.9], [3.64, 12.32, 9.19], [0.09, 12.33, 10.23], [2.98, 15.05, 10.36], [2.98, 9.61, 10.35], [4.52, 13.8, 11.41], [4.52, 10.86, 11.41], [1.35, 8.22, 11.62], [4.1, 8.22, 11.62], [1.77, 10.86, 11.83], [1.77, 13.8, 11.83], [0.23, 9.62, 12.88], [0.23, 15.04, 12.88], [2.83, 12.33, 13.0], [0.89, 12.33, 14.03], [2.13, 8.95, 14.35], [2.13, 15.7, 14.35], [4.07, 10.83, 15.03], [4.07, 13.83, 15.03], [3.03, 9.53, 15.87], [3.03, 15.13, 15.87], [0.16, 12.33, 15.95], [1.68, 10.61, 16.62], [1.68, 14.05, 16.62], [4.43, 14.05, 18.13], [4.43, 10.61, 18.13], [2.9, 12.33, 18.8], [0.28, 15.13, 18.88], [0.28, 9.53, 18.88], [1.32, 13.83, 19.73], [1.32, 10.83, 19.73], [4.87, 15.7, 20.41], [4.87, 8.95, 20.41], [3.63, 12.33, 20.73], [0.08, 12.33, 21.75], [2.98, 15.04, 21.87], [2.98, 9.62, 21.87], [4.52, 13.8, 22.93], [4.52, 10.86, 22.93], [1.35, 8.22, 23.14], [4.1, 8.22, 23.14], [1.74, 10.85, 23.35], [1.74, 13.8, 23.34], [0.22, 9.6, 24.38], [0.22, 15.07, 24.38], [2.73, 12.33, 24.58], [0.8, 12.32, 25.57], [2.14, 8.97, 25.87], [2.14, 15.67, 25.87], [3.86, 10.91, 26.61], [3.85, 13.73, 26.61], [2.96, 9.49, 27.49], [2.96, 15.16, 27.49], [5.43, 12.33, 27.47], [1.48, 10.36, 28.32], [1.48, 14.28, 28.32], [1.12, 14.38, 49.33], [0.43, 14.38, 47.64], [0.27, 16.43, 47.58], [4.28, 14.38, 46.46], [1.66, 14.38, 46.11], [3.18, 14.37, 44.79], [3.21, 16.43, 44.78], [1.81, 14.37, 43.34], [4.56, 14.37, 43.34], [0.44, 14.37, 41.88], [0.44, 16.43, 41.88], [4.56, 14.37, 40.43], [1.81, 14.37, 40.43], [3.19, 14.37, 38.97], [3.19, 16.43, 38.97], [1.81, 14.37, 37.51], [4.56, 14.37, 37.51], [0.44, 14.37, 36.06], [0.44, 16.43, 36.06], [4.56, 14.37, 34.6], [1.81, 14.37, 34.6], [3.23, 14.38, 33.14], [3.19, 16.42, 33.17], [2.11, 14.5, 31.47], [4.84, 14.39, 31.9], [0.52, 14.39, 30.26], [0.39, 16.44, 30.1], [4.35, 14.08, 29.23], [1.12, 2.05, 49.33], [0.43, 2.05, 47.64], [0.27, 4.1, 47.58], [4.28, 2.05, 46.46], [1.66, 2.05, 46.11], [3.18, 2.04, 44.79], [3.21, 4.1, 44.78], [1.81, 2.04, 43.34], [4.56, 2.04, 43.34], [0.44, 2.04, 41.88], [0.44, 4.1, 41.88], [4.56, 2.04, 40.43], [1.81, 2.04, 40.43], [3.19, 2.04, 38.97], [3.19, 4.1, 38.97], [1.81, 2.04, 37.51], [4.56, 2.04, 37.51], [0.44, 2.04, 36.06], [0.44, 4.1, 36.06], [4.56, 2.04, 34.6], [1.81, 2.04, 34.6], [3.14, 2.04, 33.16], [3.21, 4.1, 33.09], [1.53, 2.0, 31.94], [4.24, 1.96, 31.49], [0.35, 2.09, 30.31], [0.26, 4.1, 30.44], [1.98, 2.17, 29.19], [1.12, 6.16, 49.33], [0.43, 6.16, 47.64], [0.27, 8.21, 47.58], [4.28, 6.16, 46.46], [1.66, 6.16, 46.11], [3.18, 6.15, 44.79], [3.21, 8.21, 44.78], [1.81, 6.15, 43.34], [4.56, 6.15, 43.34], [0.44, 6.15, 41.88], [0.44, 8.21, 41.88], [4.56, 6.15, 40.43], [1.81, 6.15, 40.43], [3.19, 6.15, 38.97], [3.19, 8.21, 38.97], [1.81, 6.15, 37.51], [4.56, 6.15, 37.51], [0.44, 6.15, 36.06], [0.44, 8.21, 36.06], [4.56, 6.15, 34.6], [1.81, 6.15, 34.6], [3.14, 6.16, 33.16], [3.19, 8.21, 33.17], [1.53, 6.2, 31.94], [4.24, 6.24, 31.48], [0.35, 6.11, 30.31], [0.38, 8.21, 30.1], [1.99, 6.06, 29.2], [1.12, 10.27, 49.33], [0.43, 10.27, 47.64], [0.27, 12.32, 47.58], [4.28, 10.27, 46.46], [1.66, 10.27, 46.11], [3.18, 10.26, 44.79], [3.21, 12.32, 44.78], [1.81, 10.26, 43.34], [4.56, 10.26, 43.34], [0.44, 10.26, 41.88], [0.44, 12.32, 41.88], [4.56, 10.26, 40.43], [1.81, 10.26, 40.43], [3.19, 10.26, 38.97], [3.19, 12.32, 38.97], [1.81, 10.26, 37.51], [4.56, 10.26, 37.51], [0.44, 10.26, 36.06], [0.44, 12.32, 36.06], [4.56, 10.26, 34.6], [1.81, 10.26, 34.6], [3.23, 10.26, 33.14], [3.15, 12.32, 33.07], [2.1, 10.14, 31.47], [4.84, 10.25, 31.9], [0.52, 10.25, 30.26], [0.7, 12.32, 30.28], [4.35, 10.57, 29.22]], "relaxed_positions_A": [[1.61, 5.81, 6.67], [1.6, 2.39, 6.67], [0.24, 4.11, 7.25], [2.98, 6.9, 7.36], [2.97, 1.32, 7.37], [4.08, 5.64, 8.21], [4.06, 2.6, 8.21], [2.12, 7.55, 8.89], [2.12, 0.67, 8.9], [0.9, 4.1, 9.19], [2.83, 4.11, 10.23], [0.23, 6.83, 10.36], [0.23, 1.39, 10.35], [1.77, 5.58, 11.41], [1.77, 2.64, 11.41], [4.1, 0.0, 11.62], [1.35, 0.0, 11.62], [4.52, 2.64, 11.83], [4.52, 5.58, 11.83], [2.98, 1.4, 12.88], [2.98, 6.82, 12.88], [0.08, 4.11, 13.0], [3.63, 4.11, 14.03], [4.87, 0.73, 14.35], [4.87, 7.49, 14.35], [1.32, 2.61, 15.03], [1.32, 5.61, 15.03], [0.28, 1.31, 15.87], [0.28, 6.91, 15.87], [2.9, 4.11, 15.95], [4.43, 2.39, 16.62], [4.43, 5.83, 16.62], [1.68, 5.83, 18.13], [1.68, 2.39, 18.13], [0.16, 4.11, 18.8], [3.03, 6.91, 18.88], [3.03, 1.31, 18.88], [4.07, 5.61, 19.73], [4.07, 2.61, 19.73], [2.13, 7.49, 20.41], [2.13, 0.73, 20.41], [0.89, 4.11, 20.73], [2.83, 4.11, 21.75], [0.23, 6.82, 21.87], [0.23, 1.4, 21.87], [1.77, 5.58, 22.93], [1.77, 2.64, 22.93], [4.1, 0.0, 23.14], [1.35, 0.0, 23.14], [4.51, 2.67, 23.33], [4.5, 5.54, 23.32], [3.01, 1.43, 24.39], [3.01, 6.8, 24.39], [0.11, 4.11, 24.53], [3.79, 4.1, 25.67], [4.98, 0.96, 25.77], [4.98, 7.24, 25.77], [1.54, 2.68, 26.54], [1.55, 5.54, 26.54], [0.54, 1.25, 27.27], [0.54, 6.96, 27.27], [2.99, 4.11, 27.57], [4.88, 2.25, 28.4], [4.88, 5.96, 28.39], [4.36, 14.03, 6.67], [4.35, 10.61, 6.67], [2.99, 12.33, 7.25], [0.23, 15.12, 7.36], [0.23, 9.54, 7.37], [1.33, 13.85, 8.21], [1.32, 10.82, 8.21], [4.87, 15.77, 8.89], [4.87, 8.89, 8.9], [3.64, 12.32, 9.19], [0.09, 12.33, 10.23], [2.98, 15.05, 10.36], [2.98, 9.61, 10.35], [4.52, 13.8, 11.41], [4.52, 10.86, 11.41], [1.35, 8.22, 11.62], [4.1, 8.22, 11.62], [1.77, 10.86, 11.83], [1.77, 13.8, 11.83], [0.23, 9.62, 12.88], [0.23, 15.04, 12.88], [2.83, 12.33, 13.0], [0.89, 12.33, 14.03], [2.13, 8.95, 14.35], [2.13, 15.7, 14.35], [4.07, 10.83, 15.03], [4.07, 13.83, 15.03], [3.03, 9.53, 15.87], [3.03, 15.13, 15.87], [0.16, 12.33, 15.95], [1.68, 10.61, 16.62], [1.68, 14.05, 16.62], [4.43, 14.05, 18.13], [4.43, 10.61, 18.13], [2.9, 12.33, 18.8], [0.28, 15.13, 18.88], [0.28, 9.53, 18.88], [1.32, 13.83, 19.73], [1.32, 10.83, 19.73], [4.87, 15.7, 20.41], [4.87, 8.95, 20.41], [3.63, 12.33, 20.73], [0.08, 12.33, 21.75], [2.98, 15.04, 21.87], [2.98, 9.62, 21.87], [4.52, 13.8, 22.93], [4.52, 10.86, 22.93], [1.35, 8.22, 23.14], [4.1, 8.22, 23.14], [1.75, 10.85, 23.35], [1.74, 13.81, 23.35], [0.22, 9.6, 24.37], [0.22, 15.06, 24.37], [2.74, 12.33, 24.57], [0.8, 12.32, 25.55], [2.13, 8.98, 25.89], [2.13, 15.67, 25.89], [3.87, 10.9, 26.61], [3.87, 13.75, 26.61], [2.97, 9.49, 27.49], [2.97, 15.16, 27.49], [5.43, 12.33, 27.44], [1.51, 10.37, 28.32], [1.51, 14.28, 28.32], [1.13, 14.39, 49.33], [0.44, 14.38, 47.63], [0.28, 16.43, 47.58], [4.29, 14.38, 46.45], [1.67, 14.38, 46.1], [3.19, 14.37, 44.79], [3.22, 16.43, 44.78], [1.82, 14.38, 43.33], [4.57, 14.38, 43.33], [0.45, 14.38, 41.88], [0.45, 16.43, 41.88], [4.57, 14.38, 40.42], [1.82, 14.38, 40.42], [3.19, 14.38, 38.96], [3.19, 16.43, 38.96], [1.82, 14.38, 37.51], [4.57, 14.38, 37.51], [0.45, 14.38, 36.05], [0.45, 16.43, 36.05], [4.57, 14.38, 34.6], [1.82, 14.38, 34.6], [3.24, 14.38, 33.13], [3.2, 16.43, 33.17], [2.11, 14.51, 31.47], [4.86, 14.4, 31.9], [0.53, 14.39, 30.25], [0.4, 16.44, 30.1], [4.36, 14.07, 29.25], [1.13, 2.06, 49.33], [0.44, 2.05, 47.63], [0.28, 4.1, 47.58], [4.29, 2.05, 46.45], [1.67, 2.05, 46.1], [3.19, 2.04, 44.79], [3.22, 4.1, 44.78], [1.82, 2.05, 43.33], [4.57, 2.05, 43.33], [0.45, 2.05, 41.88], [0.45, 4.1, 41.88], [4.57, 2.05, 40.42], [1.82, 2.05, 40.42], [3.19, 2.05, 38.96], [3.19, 4.1, 38.96], [1.82, 2.05, 37.51], [4.57, 2.05, 37.51], [0.45, 2.05, 36.05], [0.45, 4.1, 36.05], [4.57, 2.05, 34.6], [1.82, 2.05, 34.6], [3.15, 2.04, 33.14], [3.22, 4.1, 33.08], [1.52, 2.01, 31.95], [4.25, 1.94, 31.48], [0.36, 2.1, 30.31], [0.24, 4.1, 30.46], [2.01, 2.19, 29.22], [1.13, 6.17, 49.33], [0.44, 6.16, 47.63], [0.28, 8.21, 47.58], [4.29, 6.16, 46.45], [1.67, 6.16, 46.1], [3.19, 6.15, 44.79], [3.22, 8.21, 44.78], [1.82, 6.16, 43.33], [4.57, 6.16, 43.33], [0.45, 6.16, 41.88], [0.45, 8.21, 41.88], [4.57, 6.16, 40.42], [1.82, 6.16, 40.42], [3.19, 6.16, 38.96], [3.19, 8.21, 38.96], [1.82, 6.16, 37.51], [4.57, 6.16, 37.51], [0.45, 6.16, 36.05], [0.45, 8.21, 36.05], [4.57, 6.16, 34.6], [1.82, 6.16, 34.6], [3.15, 6.17, 33.14], [3.2, 8.22, 33.17], [1.52, 6.2, 31.95], [4.25, 6.26, 31.48], [0.36, 6.11, 30.31], [0.4, 8.21, 30.1], [2.01, 6.03, 29.23], [1.13, 10.28, 49.33], [0.44, 10.27, 47.63], [0.28, 12.32, 47.58], [4.29, 10.27, 46.45], [1.67, 10.27, 46.1], [3.19, 10.26, 44.79], [3.22, 12.32, 44.78], [1.82, 10.27, 43.33], [4.57, 10.27, 43.33], [0.45, 10.27, 41.88], [0.45, 12.32, 41.88], [4.57, 10.27, 40.42], [1.82, 10.27, 40.42], [3.19, 10.27, 38.96], [3.19, 12.32, 38.96], [1.82, 10.27, 37.51], [4.57, 10.27, 37.51], [0.45, 10.27, 36.05], [0.45, 12.32, 36.05], [4.57, 10.27, 34.6], [1.82, 10.27, 34.6], [3.24, 10.26, 33.13], [3.16, 12.32, 33.07], [2.11, 10.13, 31.47], [4.86, 10.24, 31.9], [0.53, 10.25, 30.25], [0.71, 12.32, 30.3], [4.36, 10.58, 29.25]], "largest_force_eV_per_A": 0.032}, "notes_on_the_results": {"warnings": ["ScF₃'s bare levels, and so the dipole, are those of its partly filled plane, and may be far from a real surface's. So may the line-up, where the crystals hardly bond.", "The joined cell has rearranged, moving an atom of F in ScF₃ by 3.0 Å, and another search could end elsewhere.", "Alone, the slab of ScF₃ has rearranged, moving an atom of F by 2.2 Å. Its bare levels are that slab's, and the work is measured against it."]}, "run_times": ["structure search with the learned potential PET-MAD and D3 (240 atoms): 1,028 s on 16 vCPUs (AMD EPYC).", "r²SCAN+rVV10 potentials and edges of a bulk crystal in our DFT code, 2 runs (4 to 32 atoms): 6 to 11 s each on 16 vCPUs (AMD EPYC).", "HSE06 band edges of a bulk crystal in our DFT code (32 atoms): 25 s on 60 vCPUs (AMD EPYC).", "HSE06 band edges of a bulk crystal in our DFT code (4 atoms): 5 s on 16 vCPUs (AMD EPYC).", "r²SCAN+rVV10 relaxation of a slab in our DFT code, 3 runs (112 to 240 atoms): 134 to 2,593 s each on 16 vCPUs (AMD EPYC, Intel Xeon).", "r²SCAN+rVV10 single point of a slab in our DFT code, 3 runs (112 to 240 atoms): 86 to 374 s each on 16 vCPUs (AMD EPYC)."]}